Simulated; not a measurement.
{"material": "amorphous Sr₄₉Si₃₅La₁₀Y₆ oxynitride with 28% N", "family": "silicate, aluminate and oxynitride glasses", "design": {"Al": 0, "Mg": 0, "Sr": 49, "La": 10, "Y": 6, "Sc": 0, "Ta": 0, "Ti": 0, "nitrogen": 28}, "nominal_atomic_percent": {"Sr": 21.73, "Si": 15.53, "La": 4.44, "Y": 2.66, "O": 40.06, "N": 15.58}, "method": "One small cell of this glass, which a learned potential quenched from the melt. r²SCAN in the DFT code relaxed the atoms without spin, in a cell whose volume the potential had set, and HSE06 was run on the result. A gap lies between a cell's highest filled and lowest empty levels at Γ, so tail and defect states count. The formation energy is from the elements' crystals and O₂ and N₂ molecules, with no correction. The quench is many orders of magnitude faster than any real melt's, and the glass has no hydrogen or pores, so a deposited film may be denser or lighter. This composition may crystallise, unmix or lose nitrogen when it is really melted.", "check_against_measurements": "None of these values has been checked against measurements.", "atoms_in_the_cell": {"La": 3, "N": 13, "O": 32, "Si": 13, "Sr": 18, "Y": 2}, "shows_crystalline_order": false, "formation_energy_ev_per_atom": -2.61, "r2scan_gap_ev": 2.381, "hse06_gap_ev": 3.082, "relaxation": {"converged": true, "steps": 16, "energy_change_ev": -0.266, "largest_force_left_ev_per_angstrom": 0.038}, "structure_from_the_learned_potential": {"cubic_cell_side_angstrom": 10.856, "positions_angstrom": {"La": [[2.125, 0.027, 2.708], [7.056, 4.002, 1.981], [1.251, 7.526, 8.179]], "N": [[1.813, 8.952, 6.189], [0.126, 5.286, 10.178], [1.86, 5.149, 8.16], [5.55, 2.624, 4.034], [7.459, 0.833, 5.282], [4.691, 9.178, 6.616], [4.039, 6.628, 7.54], [0.48, 8.461, 3.546], [7.895, 1.776, 2.535], [8.158, 3.655, 4.595], [7.385, 8.49, 3.865], [10.2, 8.408, 9.438], [5.1, 6.824, 4.866]], "O": [[10.55, 3.5, 1.377], [7.818, 4.163, 8.047], [5.005, 8.173, 2.547], [2.409, 3.655, 10.361], [6.674, 6.116, 2.763], [2.941, 2.337, 3.14], [4.27, 3.817, 7.651], [4.908, 7.477, 0.02], [2.962, 0.43, 7.238], [10.094, 9.778, 5.704], [6.889, 5.449, 10.183], [2.765, 8.839, 9.382], [2.026, 0.313, 10.738], [4.591, 10.464, 10.112], [3.04, 9.094, 1.084], [6.553, 7.365, 7.178], [2.951, 6.552, 1.672], [7.437, 8.915, 9.377], [4.723, 3.562, 1.573], [6.267, 2.829, 9.944], [10.681, 7.168, 6.029], [0.398, 4.745, 3.806], [8.821, 9.988, 0.479], [0.461, 2.796, 8.776], [9.192, 0.127, 8.839], [0.067, 2.145, 5.639], [8.668, 3.678, 10.613], [0.163, 0.957, 2.516], [4.71, 0.841, 2.012], [2.851, 4.789, 5.693], [9.21, 5.87, 1.325], [3.339, 10.71, 4.737]], "Si": [[5.057, 7.479, 6.403], [9.895, 4.658, 0.435], [1.175, 4.164, 9.375], [7.361, 3.976, 9.599], [3.992, 7.735, 1.336], [4.536, 2.341, 2.676], [0.348, 8.636, 5.266], [7.287, 2.131, 4.169], [3.298, 5.105, 7.251], [8.985, 9.577, 9.714], [6.125, 7.39, 3.656], [3.206, 9.967, 6.229], [3.066, 9.972, 10.493]], "Sr": [[0.424, 7.647, 0.901], [7.784, 9.458, 6.388], [8.735, 2.174, 6.914], [5.638, 10.445, 3.977], [6.166, 4.604, 5.87], [9.174, 10.319, 3.317], [7.378, 7.613, 0.874], [0.408, 4.464, 6.195], [2.033, 4.197, 1.867], [3.69, 1.865, 9.212], [9.362, 6.397, 3.877], [2.541, 6.752, 4.281], [0.484, 0.344, 7.333], [10.496, 1.368, 0.053], [6.653, 0.692, 0.41], [4.438, 5.082, 10.137], [8.5, 6.634, 8.497], [3.299, 2.318, 5.543]], "Y": [[10.15, 2.782, 3.557], [5.13, 8.589, 8.882]]}}, "structure_relaxed_by_dft": {"cubic_cell_side_angstrom": 10.856, "positions_angstrom": {"La": [[2.115, 10.801, 2.79], [7.023, 3.966, 1.94], [1.163, 7.528, 8.207]], "N": [[1.796, 8.956, 6.248], [0.1, 5.316, 10.145], [1.941, 5.225, 8.189], [5.559, 2.584, 4.044], [7.567, 0.864, 5.304], [4.715, 9.171, 6.637], [4.283, 6.552, 7.571], [0.572, 8.424, 3.568], [7.865, 1.783, 2.547], [8.213, 3.657, 4.577], [7.296, 8.487, 3.405], [10.049, 8.346, 9.478], [5.322, 6.791, 4.936]], "O": [[10.555, 3.493, 1.339], [7.746, 4.151, 8.036], [4.592, 8.098, 2.764], [2.349, 3.631, 10.34], [6.355, 6.093, 2.529], [2.924, 2.3, 3.171], [4.233, 3.75, 7.657], [4.935, 7.557, 0.131], [2.973, 0.422, 7.293], [10.077, 9.698, 5.688], [6.836, 5.454, 10.145], [2.782, 8.776, 9.368], [1.961, 0.301, 10.598], [4.539, 10.471, 10.113], [2.93, 9.108, 1.045], [6.697, 7.575, 7.232], [2.846, 6.514, 1.486], [7.351, 9.105, 9.501], [4.69, 3.417, 1.535], [6.27, 2.808, 9.984], [10.736, 7.101, 6.009], [0.436, 4.736, 3.763], [8.922, 10.164, 0.455], [0.409, 2.911, 8.632], [9.193, 0.094, 8.726], [0.203, 2.182, 5.573], [8.654, 3.703, 10.573], [0.187, 0.915, 2.501], [4.694, 0.738, 2.106], [2.931, 4.864, 5.71], [9.221, 5.839, 1.331], [3.319, 10.702, 4.813]], "Si": [[5.217, 7.5, 6.448], [9.894, 4.645, 0.402], [1.164, 4.207, 9.333], [7.316, 3.978, 9.591], [3.877, 7.755, 1.34], [4.517, 2.263, 2.708], [0.373, 8.596, 5.27], [7.319, 2.135, 4.18], [3.381, 5.127, 7.282], [8.97, 9.63, 9.738], [6.042, 7.366, 3.524], [3.211, 9.952, 6.299], [3.012, 9.965, 10.442]], "Sr": [[0.412, 7.596, 0.908], [7.891, 9.733, 6.702], [8.85, 2.31, 6.881], [5.648, 10.434, 4.121], [6.11, 4.508, 5.854], [9.137, 10.307, 3.315], [7.437, 7.583, 0.869], [0.518, 4.509, 6.154], [2.033, 4.145, 1.875], [3.72, 1.882, 9.248], [9.431, 6.337, 3.87], [2.703, 6.83, 4.258], [0.518, 0.377, 7.251], [10.519, 1.365, 0.068], [6.634, 0.633, 0.5], [4.373, 5.139, 10.246], [8.477, 6.593, 8.493], [3.237, 2.312, 5.577]], "Y": [[10.204, 2.763, 3.551], [5.164, 8.592, 8.933]]}}, "run_times": ["a learned potential's quench at 7 K/ps in LAMMPS, 4 melts to a run, 4 runs (399 to 401 atoms): 1,867 to 3,711 s each on 4 vCPUs (AMD EPYC).", "a learned potential's quench of 6 small cells in LAMMPS (79 atoms): 177 s on 4 vCPUs (AMD EPYC).", "r²SCAN relaxation, 6 runs (79 to 81 atoms): 59 to 203 s each on 16 vCPUs (Intel Xeon).", "r²SCAN single point, 6 runs (79 to 81 atoms): 9 to 22 s each on 16 vCPUs (Intel Xeon).", "HSE06 single point, 6 runs (79 to 81 atoms): 23 to 62 s each on 16 vCPUs (Intel Xeon)."]}